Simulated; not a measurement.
{"series": "Adsorption of AlMe3 on the Cl-ended (100) faces of Si and Ge, beyond DFT", "what_changes": "the share of Ge", "about": "These values are gathered from the members' own records, and the series may have further members that aren't given here. A pair of members is compared in the methods that have both. The methods disagree on it if two put it in opposite orders, each by more than any stated margin, and it's otherwise too close to tell if one is within that margin. Signs are counted likewise. A percentage is null where the mean size is within the margin. Agreement between methods doesn't show that they're right.", "quantities": [{"quantity": "adsorption energy, in eV", "methods_and_checks": ["Plane-wave PAW DFT, with one adsorbate in a periodic slab's cell. A learned potential proposed the poses, r²SCAN+rVV10 relaxed the best, and the other functionals took its lowest structure, which they relaxed again on metals and left as it was elsewhere, so another form may be lower in them. Each value is for the lowest structure found in which the adsorbate stays whole, counted from the clean slab and the free adsorbate, and is negative for binding. A member that reacted in every start, or in effect in its lowest structure, is missing. Reactions weren't searched for and no barrier was calculated, so a member with no remark on a lower product may be only metastable too. Members can also differ in their cell, as each one's coverage shows, and unlike surfaces in their slab's thickness and in how fully they're ended. The methods beyond DFT are single points on r²SCAN+rVV10's structures. The RPA takes the whole slab and PBEsol's orbitals, and rSE adds renormalised single excitations. A CCSD(T)-corrected value is RPA+rSE's on the slab, or failing that r²SCAN+rVV10's, plus CCSD(T)'s difference from it on a capped cluster."], "members": [{"member": "Si(100)-(2×1), with one Cl on each dimer atom", "note": "0.8 per nm²; no bond to the surface; counted from the monomer, though its vapour can be largely dimers; the search also met a lower product of a reaction, at -1.43 eV in r²SCAN+rVV10; in r²SCAN+rVV10 its class is unchecked against measurements; in CCSD(T) its class is unchecked against measurements", "CCSD(T)-corrected": -0.36, "RPA+rSE": -0.38, "RPA": -0.28, "r²SCAN+rVV10": -0.38, "rev-vdW-DF2": -0.34, "RPBE-D3": -0.31, "HSE06-D3": -0.43, "ωB97M-V": -0.42}, {"member": "Si₀.₅Ge₀.₅(100)-(2×1), with one Cl on each dimer atom", "note": "0.8 per nm²; Al partly bonded to the surface's Cl at 2.77 Å; counted from the monomer, though its vapour can be largely dimers; the search also met a lower product of a reaction, at -1.64 eV in r²SCAN+rVV10; in r²SCAN+rVV10 its class is unchecked against measurements; in RPA+rSE its class is unchecked against measurements", "RPA+rSE": -0.44, "RPA": -0.31, "r²SCAN+rVV10": -0.43, "rev-vdW-DF2": -0.37, "RPBE-D3": -0.32, "HSE06-D3": -0.47, "ωB97M-V": -0.45}, {"member": "Ge(100)-(2×1), with one Cl on each dimer atom", "note": "0.8 per nm²; Al partly bonded to the surface's Cl at 2.81 Å; counted from the monomer, though its vapour can be largely dimers; the search also met a lower product of a reaction, at -1.80 eV in r²SCAN+rVV10; in r²SCAN+rVV10 its class is unchecked against measurements; in RPA+rSE its class is unchecked against measurements", "RPA+rSE": -0.41, "RPA": -0.28, "r²SCAN+rVV10": -0.4, "rev-vdW-DF2": -0.35, "RPBE-D3": -0.31, "HSE06-D3": -0.44, "ωB97M-V": -0.41}], "agreement": {"margin": 0.05, "all methods": {"on_each_member's_sign": {"agree": 3, "disagree": 0}, "on_each_pair's_order": {"agree": 0, "disagree": 0, "too_close_to_tell": 3}}, "RPA against RPA+rSE": {"on_each_member's_sign": {"agree": 3, "disagree": 0}, "on_each_pair's_order": {"agree": 0, "disagree": 0, "too_close_to_tell": 3}, "mean_difference": 0.12, "mean_absolute_difference_as_percent_of_the_mean_size": 29.3, "mean_absolute_difference_in_changes_between_members_as_percent_of_their_mean_size": null}, "r²SCAN+rVV10 against RPA+rSE": {"on_each_member's_sign": {"agree": 3, "disagree": 0}, "on_each_pair's_order": {"agree": 0, "disagree": 0, "too_close_to_tell": 3}, "mean_difference": 0.00667, "mean_absolute_difference_as_percent_of_the_mean_size": 1.6, "mean_absolute_difference_in_changes_between_members_as_percent_of_their_mean_size": null}, "rev-vdW-DF2 against RPA+rSE": {"on_each_member's_sign": {"agree": 3, "disagree": 0}, "on_each_pair's_order": {"agree": 0, "disagree": 0, "too_close_to_tell": 3}, "mean_difference": 0.0567, "mean_absolute_difference_as_percent_of_the_mean_size": 13.8, "mean_absolute_difference_in_changes_between_members_as_percent_of_their_mean_size": null}, "RPBE-D3 against RPA+rSE": {"on_each_member's_sign": {"agree": 3, "disagree": 0}, "on_each_pair's_order": {"agree": 0, "disagree": 0, "too_close_to_tell": 3}, "mean_difference": 0.0967, "mean_absolute_difference_as_percent_of_the_mean_size": 23.6, "mean_absolute_difference_in_changes_between_members_as_percent_of_their_mean_size": null}, "HSE06-D3 against RPA+rSE": {"on_each_member's_sign": {"agree": 3, "disagree": 0}, "on_each_pair's_order": {"agree": 0, "disagree": 0, "too_close_to_tell": 3}, "mean_difference": -0.0367, "mean_absolute_difference_as_percent_of_the_mean_size": 8.9, "mean_absolute_difference_in_changes_between_members_as_percent_of_their_mean_size": null}, "ωB97M-V against RPA+rSE": {"on_each_member's_sign": {"agree": 3, "disagree": 0}, "on_each_pair's_order": {"agree": 0, "disagree": 0, "too_close_to_tell": 3}, "mean_difference": -0.0167, "mean_absolute_difference_as_percent_of_the_mean_size": 4.1, "mean_absolute_difference_in_changes_between_members_as_percent_of_their_mean_size": null}}}]}